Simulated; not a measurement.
{"formula": "Ti6Mn5Rh", "space_group": "Immm", "property": "Bader charges", "method": {"name": "r²SCAN, with Bader's analysis of the density", "program": "our DFT code", "known_error": "In our tests on over 100 crystals, our DFT code's and VASP's mean charges of an element differed by 0.01 e in the median, and by about 0.3 e at most, in perchlorates, where our DFT code's match a calculation with all the electrons."}, "notes": ["Sites are numbered by element in the order of the structure's list, and are given only where an element's atoms differ by 0.05 e or more.", "A Bader charge is not an oxidation state: in a salt it's usually smaller, and in an alloy it also counts how the atoms share the space.", "Our own script averages the atoms' charges, and gives any maximum of the density on a bond between two like atoms of a non-metal or metalloid to those atoms.", "Electrons between the atoms, as in an electride, count as an atom's unless the density has a maximum there.", "The remaining notes are on the crystal's structure and ground state.", "r²SCAN can give a metal moments that are too large, or that the real one lacks, and can choose the wrong order."], "values": {"mean_charges_e": {"Ti": 1.18, "Mn": -1.03, "Rh": -1.9}, "charges_of_unlike_sites_e": {"Mn1": -0.96, "Mn2": -1.12, "Mn3": -0.99}, "mean_basin_volumes_Å3": {"Ti": 10.1, "Mn": 16.6, "Rh": 21.3}}, "structure": {"cell": {"a": 4.275, "b": 6.047, "c": 12.751}, "sites": [["Ti", "4g", 0, 0.2449, 0], ["Ti", "8l", 0, 0.2526, 0.3309], ["Mn", "2b", 0, 0.5, 0.5], ["Mn", "4i", 0, 0, 0.1655], ["Mn", "4j", 0.5, 0, 0.331], ["Rh", "2c", 0.5, 0.5, 0]], "relaxed_in": "r²SCAN", "starting_structure": "a guess, made by putting other elements into another crystal's structure, and relaxing or resizing it with learned potentials"}, "ground_state": {"method": "r²SCAN", "program": "our DFT code", "energy_above_hull_meV_per_atom": 6, "magnetic_order": "ferrimagnetic"}, "run_times": {"this_property": ["Our DFT code, r²SCAN single point with Bader charges (12 atoms, 540 k-points, spin-polarised): 52 s on 16 vCPUs (AMD EPYC)."]}}